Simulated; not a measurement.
{"formula": "FrNa2SbS4", "space_group": "I-42m", "property": "orbital make-up of the electronic states", "method": {"name": "r²SCAN+rVV10, with Löwdin's projections of the states", "program": "our DFT code", "known_error": "In our tests on 61 crystals, our DFT code and VASP agreed within 0.05 eV on a centre and 1 point on a share nine times in ten, but another choice of orbitals often changes a share by 10 to 60% of itself, and typically moves a centre by 0.1 eV, or by 0.3 for an early metal's d and 0.7 for a metal's p."}, "notes": ["Our DFT code projects the states on free atoms' orbitals, made orthogonal by Löwdin's method, and our own script averages over energy, so counts and shares are approximate.", "A shell's centre is the mean energy of the middle 80% of its filled states, over all its element's atoms, and its marks are the means around their 10% and 90% points. Its count includes its share of the bonds, so a formally empty shell has one too.", "Energies are from the valence-band top, and states are counted down to −17 eV. A shell may have gaps between its marks, so its centre is a mean and needn't be a level. Weight in a distant band can pull a mark far out, and the centre too.", "The shares of the highest filled and the lowest empty state are means over any states that are degenerate with them. Those within 0.3 eV can differ, since a flatter band nearby can outweigh that state.", "The rest of the states lies in shells that aren't named, such as most elements' outer s, or in no orbital, as between the atoms. Most metals' empty p shells aren't projected on, so their neighbours' counts and shares take in part of that weight.", "These states are calculated without spin–orbit coupling, which would split Sb 5p.", "The remaining notes are on the crystal's structure and ground state.", "Nearly all the compounds of Fr from which the hull is built are copies of like elements' compounds, so a missing competing phase is likelier than usual.", "The gap in r²SCAN+rVV10 is typically 20 to 30% too narrow, by our tests."], "values": {"filled_shells": {"Sb 5s": {"electrons_per_atom": 1.3, "centre_eV": -10.14, "lower_mark_eV": -13.2, "upper_mark_eV": -6.9}, "Sb 5p": {"electrons_per_atom": 2.5, "centre_eV": null, "lower_mark_eV": null, "upper_mark_eV": -2.9}, "S 3p": {"electrons_per_atom": 4.9, "centre_eV": -1.16, "lower_mark_eV": -3.8, "upper_mark_eV": -0.2}}, "shares_within_0.3_eV_of_the_valence_band_top_percent": {"S 3p": 96, "the rest": 4}, "shares_within_0.3_eV_of_the_conduction_band_bottom_percent": {"S 3p": 58, "Sb 5s": 27, "the rest": 14}, "shares_of_the_highest_filled_state_percent": {"S 3p": 95, "the rest": 5}, "shares_of_the_lowest_empty_state_percent": {"S 3p": 59, "Sb 5s": 27, "the rest": 15}}, "structure": {"cell": {"a": 7.339, "c": 8.926}, "sites": [["Fr", "2a", 0, 0, 0], ["Na", "4d", 0, 0.5, 0.25], ["Sb", "2b", 0, 0, 0.5], ["S", "8i", 0.1858, 0.1858, 0.3511]], "relaxed_in": "r²SCAN+rVV10", "starting_structure": "a guess, made by putting other elements into another crystal's structure, with its cell estimated from like compounds, by learned potentials and a fit to DFT's volumes"}, "ground_state": {"method": "r²SCAN+rVV10", "program": "our DFT code", "energy_above_hull_meV_per_atom": 12, "magnetic_order": "none"}, "notes_on_the_results": {"notes": ["Part of Sb 5p lies far down, among the s bands, which pull its lower mark down to −11.4 eV, and can pull its centre too, which comes out at −5.33 eV, so neither is given as a value."]}, "run_times": {"this_property": ["Our DFT code, r²SCAN+rVV10 single point with density of states (8 atoms, 5×5×5 k-mesh, 11×11×11 k-mesh for the density of states): 21 s on 16 vCPUs (Intel Xeon)."]}}